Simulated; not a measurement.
{"title": "Ordered monolayers of R–SiMe₂(NMe₂) (R = butyl) on hydroxylated monoclinic HfO₂(001), with 7.6 bridging OH per nm²", "method": "Plane-wave PAW DFT in VASP 6.6.1, at 0 K with no vibrations. rev-vdW-DF2 relaxed the structures, and r²SCAN+rVV10, optB88-vdW and BEEF-vdW are single points on those. The three vdW-DFs use VASP's recommended PAW datasets at 500 eV, and r²SCAN+rVV10 harder ones at 600 eV. The single points have real-space projectors, a dipole correction and on a metal a finer mesh of k-points than the relaxations. Smearing is Gaussian, of 0.15 eV on a metal and otherwise 0.03, and energies are extrapolated to none. At each density, rigid molecules with extended chains were packed from random starts, the learned potential PET-MAD-S with D3 relaxed and varied the best of those, and DFT relaxed the lowest few. The free molecule is the lowest of up to four conformers, with its chain extended.", "known_errors": "This kind of calculation missed our marks against measured monolayers, each of which was compared at its measured density, or else at the one with the lowest energy per molecule. For 33 layers the change of work function was off by 0.5 to 0.6 eV (69 to 87%, by the functional), mostly too negative, which is about as poor as guessing one value. Only 8 of those were measured from a clean face, and there rev-vdW-DF2 was off by 0.4 eV (56%). The tilts of 22 were off by 23° (109%), mostly too large. The thicknesses of 13 were off by 18%, and the densities of 18 by 19%, both mostly too small. The energies are unchecked. A second, harder search of 55 random layers found a packing over 0.1 eV lower for 3 of them, by up to 0.3 eV (16%). It moved their changes of work function, which depend strongly on the packing, by about 0.14 eV (12%) on average, and by up to 1.6 eV. Finer k-points moved 16 layers' energies by at most 0.02 eV (0.3% on average). The layer is a perfect crystal with at most three molecules in its cell, on a flat face. So small a cell can space the heads unevenly, which overstates a layer's crowding. A real layer has disordered chains, domains and pinholes, and may rebuild the face, as thiolates do on Cu, Ag and Au by binding adatoms. The search started from the stated form of the head, with acidic protons free to move, so another form may be lower. No barrier to forming the layer, or to its falling apart, was calculated. The energies leave out the entropy that a gas loses on binding, and any solvent, so they don't by themselves say which density forms. ", "face": {"name": "hydroxylated monoclinic HfO₂(001), with 7.6 bridging OH per nm²", "made": "The slab was cut from the bulk crystal, with 4 trilayers, of which the lowest is held. Water was split on it, at places that were sought with the learned potential PET-MAD and ranked in r²SCAN+rVV10. Its back has the same ending, which is held too. It keeps the lattice constants of r²SCAN+rVV10, and was relaxed again in each layer's own cell."}, "molecule": {"formula": "C₈H₂₁NSi", "smiles": "CN(C)[Si](C)(C)CCCC", "R": "butyl"}, "equation": "O–H* + R–SiMe₂(NMe₂) → O–SiMe₂R* + HNMe₂", "notation": "* marks what is on the face, and a negative energy is downhill from the clean face and the gas. A tilt is from the face's normal, and the thickness runs from the clean face's highest atom to each molecule's highest, both other than H, and is averaged over the cell's molecules. The change of work function is that of the vacuum level over the face, against that under the slab. It leaves out band bending.", "layers": [{"molecules_per_nm²": 2.53, "area_per_molecule_Å²": 39.6, "molecules_in_the_cell": 2, "k_points": "2×3", "energy_of_the_equation_per_molecule_eV": {"rev-vdW-DF2": -0.98, "r²SCAN+rVV10": -1.06, "optB88-vdW": -1.22, "BEEF-vdW": -0.8}, "energy_per_area_in_rev-vdW-DF2_eV_per_nm²": -2.5, "change_of_work_function_eV": {"rev-vdW-DF2": -0.31, "r²SCAN+rVV10": -0.3, "optB88-vdW": -0.31, "BEEF-vdW": -0.27}, "tilt_of_each_tail_degrees": [25, 34], "thickness_Å": 5.8, "gauche_bonds_within_the_cell's_tails": 0, "each_molecule's_bonds_to_the_face_Å": ["Si–O 1.69", "Si–O 1.69"], "packings_relaxed_with_the_potential": 80, "DFT's_other_packings_above_it_eV_per_molecule": [0.03, 0.03]}], "structure_of_one_layer": {"molecules_per_nm²": 2.53, "cell_Å": [[-10.179, 5.184, 0.0], [-5.089, -5.184, 0.0], [0.0, 0.0, 42.0]], "atoms_Å": ["O -6.35 1.32 1.47 held", "H -6.89 1.96 1.00 held", "O -10.93 -1.30 1.77 held", "O -14.08 0.79 2.10 held", "H -14.70 0.19 1.64 held", "Hf -12.27 -0.22 2.69 held", "Hf -5.11 2.41 2.92 held", "O -3.36 -1.75 3.22 held", "O -11.68 1.22 4.03 held", "O -11.23 3.89 4.31", "O -4.28 -3.53 4.85", "Hf -7.71 2.77 5.21", "Hf -10.57 0.22 5.66", "O -8.88 -0.92 5.95", "O -7.05 1.33 6.61", "O -1.46 -1.35 6.87", "O -4.74 -4.31 7.55", "Hf -3.03 -0.23 7.82", "Hf -5.89 2.40 8.29", "O -4.19 -1.73 8.57", "O -12.55 1.27 9.18", "O -12.09 -1.24 9.47", "O -5.21 1.81 10.29", "Hf -8.50 2.76 10.56", "Hf -1.37 0.24 10.81", "O -9.66 -0.75 11.39", "H -9.01 -0.04 11.71", "O -7.86 1.23 11.73", "O -12.37 -1.34 12.03", "O -6.35 -3.86 1.47 held", "H -6.89 -3.22 1.00 held", "O -5.84 -1.30 1.77 held", "O -8.99 0.79 2.10 held", "H -9.61 0.19 1.64 held", "Hf -7.19 -0.22 2.69 held", "Hf -5.11 -2.78 2.92 held", "O -8.45 3.44 3.22 held", "O -6.59 1.22 4.03 held", "O -11.23 -1.30 4.31", "O -9.37 1.64 4.84", "Hf -7.71 -2.41 5.20", "Hf -5.48 0.22 5.66", "O -3.78 -0.91 5.93", "O -7.05 -3.86 6.60", "O -11.64 -1.34 6.89", "O -9.82 0.90 7.54", "Hf -13.21 -0.24 7.83", "Hf -5.90 -2.79 8.28", "O -9.29 3.47 8.61", "O -7.46 1.28 9.19", "O -7.00 -1.23 9.45", "O -5.20 -3.41 10.28", "Hf -8.51 -2.39 10.58", "Hf -11.52 0.20 10.82", "O -4.53 -0.72 11.15", "H -3.92 -0.02 11.55", "O -2.84 1.25 11.70", "O -7.07 -1.41 12.02", "O -11.44 1.32 1.47 held", "H -11.98 1.96 1.00 held", "O -10.93 3.89 1.77 held", "O -3.90 0.79 2.10 held", "H -4.53 0.19 1.64 held", "Hf -2.10 -0.22 2.69 held", "Hf -10.20 2.41 2.92 held", "O -8.45 -1.75 3.22 held", "O -6.59 -3.96 4.03 held", "O -6.14 -1.29 4.31", "O -4.28 1.65 4.84", "Hf -2.62 -2.41 5.21", "Hf -5.48 -4.97 5.66", "O -8.87 4.27 5.94", "O -12.14 1.33 6.60", "O -6.55 -1.35 6.88", "O -4.73 0.89 7.56", "Hf -8.12 -0.23 7.83", "Hf -10.98 2.40 8.28", "O -9.31 -1.67 8.65", "O -7.48 -3.89 9.18", "O -1.90 -1.22 9.44", "O -10.28 1.77 10.30", "Hf -3.41 -2.42 10.51", "Hf -6.42 0.21 10.80", "O -9.70 4.43 11.26", "H -14.15 -0.07 11.60", "O -12.91 1.28 11.71", "O -2.16 -1.35 12.00", "H -11.76 3.19 12.44", "Si -7.39 3.72 13.71", "C -6.33 2.30 14.29", "C -9.17 3.40 14.22", "C -6.77 5.32 14.49", "C -6.94 5.36 16.02", "C -6.35 6.62 16.66", "C -6.61 6.69 18.16", "H -6.89 1.35 14.21", "H -5.44 2.23 13.65", "H -6.00 2.43 15.33", "H -9.56 2.49 13.73", "H -9.85 4.24 14.00", "H -9.21 3.21 15.31", "H -5.70 5.44 14.23", "H -7.30 6.18 14.04", "H -6.47 4.47 16.48", "H -8.02 5.30 16.26", "H -5.27 6.65 16.46", "H -6.78 7.51 16.16", "H -6.17 5.83 18.69", "H -7.69 6.69 18.38", "H -6.18 7.61 18.60", "Si -6.56 -1.81 13.58", "C -5.95 -3.59 13.78", "C -7.98 -1.45 14.75", "C -5.02 -0.83 14.08", "C -4.82 -0.71 15.60", "C -3.47 -0.09 15.97", "C -3.25 0.05 17.47", "H -6.74 -4.35 13.76", "H -5.17 -3.81 13.03", "H -5.43 -3.66 14.76", "H -8.86 -2.07 14.50", "H -8.29 -0.39 14.68", "H -7.71 -1.66 15.79", "H -4.14 -1.35 13.65", "H -4.98 0.18 13.65", "H -4.89 -1.71 16.08", "H -5.63 -0.11 16.05", "H -2.66 -0.71 15.52", "H -3.39 0.90 15.48", "H -3.32 -0.93 17.98", "H -4.01 0.71 17.92", "H -2.26 0.47 17.70"]}, "run_times": ["rev-vdW-DF2 relaxation of a molecule in VASP, with the learned potential PET-MAD-S choosing the steps, 4 runs (31 atoms): 263 to 441 s each on 32 vCPUs (AMD EPYC, Intel Xeon).", "single points of a molecule in VASP, in rev-vdW-DF2, optB88-vdW, BEEF-vdW (31 atoms): 317 s on 32 vCPUs (AMD EPYC).", "single points of a molecule in VASP, in r²SCAN+rVV10 (31 atoms): 409 s on 32 vCPUs (AMD EPYC).", "rev-vdW-DF2 relaxation of a molecule in VASP, with the learned potential PET-MAD-S choosing the steps (10 atoms): 458 s on 8 vCPUs (AMD EPYC).", "single points of a molecule in VASP, in rev-vdW-DF2, optB88-vdW, BEEF-vdW (10 atoms): 708 s on 8 vCPUs (AMD EPYC).", "single points of a molecule in VASP, in r²SCAN+rVV10 (10 atoms): 599 s on 8 vCPUs (AMD EPYC).", "search over packings with the learned potential PET-MAD-S and D3 (132 atoms): 856 s on 32 vCPUs (AMD EPYC).", "rev-vdW-DF2 relaxation in VASP, with the learned potential PET-MAD-S choosing the steps, 5 runs (90 to 132 atoms): 580 to 1,202 s each on 32 vCPUs (AMD EPYC, Intel Xeon).", "single points in VASP, in rev-vdW-DF2, optB88-vdW, BEEF-vdW, 2 runs (90 to 132 atoms): 772 to 1,094 s each on 32 vCPUs (AMD EPYC, Intel Xeon).", "single points in VASP, in r²SCAN+rVV10, 2 runs (90 to 132 atoms): 1,931 to 2,622 s each on 32 vCPUs (AMD EPYC).", "single points in VASP, in rev-vdW-DF2, with spin (132 atoms): 1,469 s on 32 vCPUs (AMD EPYC)."]}